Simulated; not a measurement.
{"material": "P4/nmm BiOI(001) on F-43m GaP(110)", "family": "junctions of semiconductors and insulators", "design": {"substrate": "GaP", "film": "BiOI", "fit": 1}, "method": "One abrupt interface between two stoichiometric slabs in vacuum, at 0 K, with the film strained to the substrate. Indices are on the axes of each space group's standard setting. Each crystal was relaxed beforehand in r²SCAN+rVV10 in VASP. The learned potential PET-MAD ranked its faces and endings, and with D3 chose the arrangement, and but for magnetic metals and some other magnets set the film's thinning and inner displacements and each slab's far face, which DFT holds as they are. r²SCAN+rVV10 in our DFT code (PAW, 480 eV, dipole correction) relaxed up to 6 Å on each side of the interface, and the same atoms of each slab alone, for up to three pairs of endings. The values are those of the pair with the highest work of separation less the cost of its two cuts, which is the potential's less what the bare slabs gain in DFT. Band edges are those of the unstrained bulk crystals in HSE06, plus any spin–orbit shift, lined up by the atoms' potentials in each slab's middle, and followed to the interface along any field there. The spin–orbit shifts of BiOI are HSE06's own, on that build. They're how far the whole zone's edges move, against the mean potential, when the coupling is turned on. The spin–orbit shifts of GaP are from r²SCAN in VASP.", "check_against_measurements": {"summary": "The valence offsets were compared with published measurements on 103 pairs, whatever face was measured, and the conduction offsets on 40, many of them derived from measured gaps. They were 0.91 and 0.93 eV off (root mean square). Half of the valence offsets were within 0.38 eV, but 19 missed by over 1 eV, and the worst by 3.9 eV. Sorted afterwards, those with a face that is said to be made neutral by a partly filled plane, or with a warning of a field, did no better than predicting no change, and those with a gap of over 6 eV were about 1.2 eV off. The work and the dipole are unchecked. About a fifth of the library was added after this comparison: most of its magnets, ordered alloys and semimetals, every crystal of over 24 atoms, and those with Pr, Nd or a noble gas.", "properties": {"valence offset": {"bar": "missed, with a mean error in a change of 0.92 eV, against a bar of 0.35 and 1.76 for predicting no change", "least_change_taken_as_resolved": "0.95 eV"}, "conduction offset": {"bar": "missed, with a mean error in a change of 0.70 eV, against a bar of 0.35 and 1.42 for predicting no change", "least_change_taken_as_resolved": "0.95 eV"}}}, "known_limit": "Our DFT code often warns that a k-mesh, which is shifted off Γ, lacks the crystal's symmetry. For 107 bulk crystals with that warning, the HSE06 gaps were within 0.1 eV of VASP's. Its effect on the slabs is untested.", "warnings": ["Nothing tests how far the two crystals would react in time, or whether this interface could be grown. Other faces, endings or oxygen contents can give very different values."], "caution": "Some of these results are doubtful; see the notes after them.", "substrate": {"formula": "GaP", "space_group": "F-43m", "lattice_lengths_A": [5.434, 5.434, 5.434], "face": "(110)", "cells_in_the_ending": 1, "outer_planes_before_relaxing": "GaP, GaP at 1.9 Å", "on_the_relaxed_bare_face": "each element's outermost atom lies at a depth of 0.0 Å for P and 0.6 Å for Ga", "hse06_gap_eV": 2.21, "r2scan_rvv10_gap_without_spin_orbit_coupling_eV": 1.79, "spin_orbit_coupling_included": true, "bare_ionisation_energy_eV": 5.75, "bare_electron_affinity_eV": 3.54}, "film": {"formula": "BiOI", "space_group": "P4/nmm", "lattice_lengths_A": [3.995, 3.995, 9.234], "face": "(001)", "cells_in_the_ending": 1, "outer_planes_before_relaxing": "I, Bi at 1.8 Å", "on_the_relaxed_bare_face": "each element's outermost atom lies at a depth of 0.0 Å for I, 1.9 Å for Bi and 3.1 Å for O", "note": "The lattice lengths are the unstrained crystal's, and the bare levels the strained film's.", "hse06_gap_eV": 1.89, "r2scan_rvv10_gap_without_spin_orbit_coupling_eV": 1.91, "spin_orbit_coupling_included": true, "bare_ionisation_energy_eV": 6.84, "bare_electron_affinity_eV": 4.95}, "fit": "4 cells of BiOI(001) on 3 of GaP(110), with [110] along [001], in 62.6 Å² and 108 atoms; the film is strained by +2.0% and −3.8% in the plane and +2.3% along its normal", "values": {"valence_offset_eV": -1.15, "conduction_offset_eV": -1.46, "work_of_separation_J_per_m2": 0.19, "shortest_distance_across_A": 3.63, "interface_dipole_eV": -0.06, "alignment": "staggered (type II), with the lower conduction edge in BiOI and the higher valence edge in GaP"}, "standard_errors": {}, "definitions": {"valence_offset_eV": "The film's valence edge less the substrate's.", "conduction_offset_eV": "The film's conduction edge less the substrate's.", "work_of_separation_J_per_m2": "The energy to part the interface into two relaxed slabs, with the film still strained.", "shortest_distance_across_A": "The shortest distance between an atom of the substrate and one of the film.", "interface_dipole_eV": "How far joining raises the film's levels against the substrate's, from where a common vacuum level puts them."}, "search": ["the learned potential PET-MAD, with D3's dispersion, relaxed 32 placings, and has a work of separation of 0.19 J/m² for this one", "GaP ends, before relaxing and in one cell of its face, in GaP, GaP at 1.9 Å", "BiOI ends, before relaxing and in one cell of its face, in I, Bi at 1.8 Å"], "other_endings": [], "bonding": "shortest distance across 3.63 Å (I–P, the film's atom first); contacts within 1.17 times their covalent radii and 0.7 Å of both atoms' shortest: none", "structure": {"cell_A": [[0.0, 5.434, 0.0], [-11.528, 0.0, 0.0], [0.0, 0.0, 50.4]], "symbols": "Ga P Ga P Ga P Ga P Ga P Ga P Ga P Ga P Ga P Ga P Ga P Ga P Ga P Ga P Ga P Ga P Ga P Ga P Ga P Ga P Ga P Ga P Ga P Ga P Ga P Ga P Ga P Ga P Ga P Ga P I Bi O O Bi I I Bi O O Bi I I Bi O O Bi I I Bi O O Bi I I Bi O O Bi I I Bi O O Bi I I Bi O O Bi I I Bi O O Bi I", "substrate_atoms": 60, "positions_from_the_learned_potential_A": [[-5.77, 2.34, 7.43], [-7.69, 1.2, 6.83], [-7.69, 0.0, 8.88], [-5.77, 4.08, 8.97], [-5.76, 2.7, 10.9], [-7.69, 1.34, 10.86], [-7.69, 0.0, 12.8], [-5.76, 4.08, 12.8], [-5.76, 2.72, 14.72], [-7.69, 1.36, 14.72], [-7.69, 0.0, 16.64], [-5.76, 4.08, 16.64], [-5.76, 2.72, 18.56], [-7.69, 1.36, 18.56], [-7.69, 5.42, 20.47], [-5.77, 4.05, 20.49], [-5.76, 2.72, 22.48], [-7.69, 1.37, 22.39], [-7.7, 5.07, 23.94], [-5.77, 3.94, 24.52], [-1.93, 2.34, 7.43], [-3.85, 1.2, 6.83], [-3.84, 0.0, 8.88], [-1.92, 4.08, 8.97], [-1.92, 2.7, 10.9], [-3.84, 1.34, 10.86], [-3.84, 0.0, 12.8], [-1.92, 4.08, 12.8], [-1.92, 2.72, 14.72], [-3.84, 1.36, 14.72], [-3.84, 0.0, 16.64], [-1.92, 4.08, 16.64], [-1.92, 2.72, 18.56], [-3.84, 1.36, 18.56], [-3.84, 5.42, 20.46], [-1.93, 4.05, 20.49], [-1.92, 2.72, 22.45], [-3.85, 1.36, 22.39], [-3.84, 5.06, 23.93], [-1.93, 3.9, 24.5], [-9.61, 2.34, 7.43], [-0.01, 1.2, 6.83], [-0.0, 0.0, 8.88], [-9.61, 4.08, 8.97], [-9.61, 2.7, 10.9], [-0.0, 1.34, 10.86], [0.0, 0.0, 12.8], [-9.61, 4.08, 12.8], [-9.61, 2.72, 14.72], [0.0, 1.36, 14.72], [0.0, 0.0, 16.64], [-9.61, 4.08, 16.64], [-9.61, 2.72, 18.56], [0.0, 1.36, 18.56], [-0.0, 5.42, 20.46], [-9.61, 4.06, 20.49], [-9.62, 2.72, 22.47], [-0.01, 1.35, 22.39], [-0.01, 5.05, 23.93], [-9.61, 3.91, 24.51], [-5.2, 4.95, 43.57], [-2.32, 4.96, 41.68], [-3.76, 3.59, 40.45], [-3.76, 0.88, 40.45], [-5.21, 4.96, 39.22], [-2.32, 4.95, 37.35], [-5.2, 4.95, 34.11], [-2.32, 4.96, 32.24], [-3.76, 3.6, 31.01], [-3.76, 0.88, 31.0], [-5.2, 4.96, 29.77], [-2.32, 4.98, 27.92], [-10.96, 4.95, 43.57], [-8.09, 4.96, 41.68], [-9.53, 3.59, 40.45], [-9.53, 0.88, 40.45], [-10.97, 4.96, 39.22], [-8.08, 4.95, 37.35], [-10.96, 4.95, 34.11], [-8.08, 4.96, 32.24], [-9.52, 3.6, 30.99], [-9.52, 0.88, 30.99], [-10.97, 4.96, 29.77], [-8.05, 4.97, 27.86], [-8.08, 2.23, 43.57], [-5.2, 2.24, 41.68], [-6.64, 0.88, 40.45], [-6.64, 3.59, 40.45], [-8.09, 2.24, 39.22], [-5.2, 2.24, 37.35], [-8.08, 2.24, 34.11], [-5.2, 2.24, 32.24], [-6.65, 0.88, 31.0], [-6.65, 3.59, 31.0], [-8.08, 2.24, 29.77], [-5.17, 2.21, 27.89], [-2.31, 2.23, 43.57], [-10.97, 2.24, 41.68], [-0.88, 0.88, 40.45], [-0.88, 3.59, 40.45], [-2.32, 2.24, 39.22], [-10.96, 2.24, 37.35], [-2.32, 2.24, 34.11], [-10.96, 2.24, 32.24], [-0.87, 0.88, 31.0], [-0.87, 3.6, 31.0], [-2.32, 2.24, 29.78], [-10.98, 2.22, 27.85]], "relaxed_positions_A": [[-5.77, 2.34, 7.43], [-7.69, 1.2, 6.83], [-7.69, 0.0, 8.88], [-5.77, 4.08, 8.97], [-5.76, 2.7, 10.9], [-7.69, 1.34, 10.86], [-7.69, 0.0, 12.8], [-5.76, 4.08, 12.8], [-5.76, 2.72, 14.72], [-7.69, 1.36, 14.72], [-7.69, 0.0, 16.64], [-5.76, 4.08, 16.64], [-5.76, 2.72, 18.56], [-7.69, 1.36, 18.56], [-7.69, 5.43, 20.47], [-5.77, 4.06, 20.5], [-5.77, 2.73, 22.48], [-7.69, 1.38, 22.4], [-7.7, 5.07, 23.93], [-5.77, 3.94, 24.53], [-1.93, 2.34, 7.43], [-3.85, 1.2, 6.83], [-3.84, 0.0, 8.88], [-1.92, 4.08, 8.97], [-1.92, 2.7, 10.9], [-3.84, 1.34, 10.86], [-3.84, 0.0, 12.8], [-1.92, 4.08, 12.8], [-1.92, 2.72, 14.72], [-3.84, 1.36, 14.72], [-3.84, 0.0, 16.64], [-1.92, 4.08, 16.64], [-1.92, 2.72, 18.56], [-3.84, 1.36, 18.56], [-3.85, 5.42, 20.46], [-1.92, 4.06, 20.49], [-1.92, 2.72, 22.46], [-3.85, 1.36, 22.4], [-3.84, 5.06, 23.93], [-1.92, 3.89, 24.51], [-9.61, 2.34, 7.43], [-0.01, 1.2, 6.83], [-0.0, 0.0, 8.88], [-9.61, 4.08, 8.97], [-9.61, 2.7, 10.9], [-0.0, 1.34, 10.86], [0.0, 0.0, 12.8], [-9.61, 4.08, 12.8], [-9.61, 2.72, 14.72], [0.0, 1.36, 14.72], [0.0, 0.0, 16.64], [-9.61, 4.08, 16.64], [-9.61, 2.72, 18.56], [0.0, 1.36, 18.56], [-0.0, 5.42, 20.46], [-9.61, 4.06, 20.5], [-9.62, 2.73, 22.47], [-0.0, 1.36, 22.4], [-0.01, 5.05, 23.93], [-9.61, 3.92, 24.52], [-5.19, 4.95, 43.57], [-2.32, 4.96, 41.68], [-3.76, 3.6, 40.45], [-3.76, 0.88, 40.45], [-5.2, 4.96, 39.22], [-2.31, 4.96, 37.35], [-5.2, 4.95, 34.11], [-2.32, 4.96, 32.24], [-3.76, 3.6, 31.02], [-3.76, 0.88, 31.01], [-5.2, 4.96, 29.78], [-2.33, 4.98, 27.94], [-10.96, 4.95, 43.57], [-8.08, 4.96, 41.68], [-9.52, 3.6, 40.45], [-9.52, 0.88, 40.45], [-10.97, 4.96, 39.22], [-8.08, 4.96, 37.35], [-10.96, 4.95, 34.11], [-8.08, 4.96, 32.24], [-9.52, 3.6, 31.0], [-9.52, 0.88, 31.0], [-10.96, 4.96, 29.78], [-8.06, 4.97, 27.89], [-8.08, 2.24, 43.57], [-5.2, 2.24, 41.68], [-6.64, 0.88, 40.45], [-6.64, 3.6, 40.45], [-8.09, 2.24, 39.22], [-5.2, 2.24, 37.35], [-8.08, 2.24, 34.11], [-5.2, 2.24, 32.24], [-6.64, 0.88, 31.0], [-6.65, 3.6, 31.01], [-8.08, 2.24, 29.78], [-5.18, 2.22, 27.91], [-2.31, 2.24, 43.57], [-10.97, 2.24, 41.68], [-0.88, 0.88, 40.45], [-0.88, 3.6, 40.45], [-2.32, 2.24, 39.22], [-10.96, 2.24, 37.35], [-2.32, 2.24, 34.11], [-10.96, 2.24, 32.24], [-0.87, 0.88, 31.01], [-0.87, 3.6, 31.01], [-2.32, 2.24, 29.78], [-10.98, 2.23, 27.87]], "largest_force_eV_per_A": 0.029}, "notes_on_the_results": {"warnings": ["The comparison with measurements had no search of the whole zone, and took every spin–orbit shift from r²SCAN, so it doesn't test how the edges of BiOI are found here."]}, "run_times": ["structure search with the learned potential PET-MAD and D3 (108 atoms): 130 s on 16 vCPUs (Intel Xeon).", "r²SCAN+rVV10 potentials and edges of a bulk crystal in our DFT code, 2 runs (2 to 6 atoms): 3 to 7 s each on 16 vCPUs (AMD EPYC).", "HSE06 band edges of a bulk crystal in our DFT code, 2 runs (2 to 6 atoms): 8 to 9 s each on 16 vCPUs (Intel Xeon).", "r²SCAN+rVV10 relaxation of a slab in our DFT code, 3 runs (48 to 108 atoms): 34 to 231 s each on 16 vCPUs (Intel Xeon).", "r²SCAN+rVV10 single point of a slab in our DFT code, 3 runs (48 to 108 atoms): 31 to 146 s each on 16 vCPUs (AMD EPYC, Intel Xeon).", "HSE06 band edges of GaP, at listed points and over the zone, in our DFT code (2 atoms): 10 s on 16 vCPUs (AMD EPYC).", "HSE06 band edges of BiOI, at listed points and over the zone, in our DFT code (6 atoms): 17 s on 16 vCPUs (Intel Xeon).", "HSE06 band edges of BiOI over the zone, without and with spin–orbit coupling, each started from r²SCAN, in our DFT code (6 atoms): 41 s on 16 vCPUs (Intel Xeon)."]}